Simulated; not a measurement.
{"formula": "Fr2GaAlSe4", "space_group": "C2", "property": "band gap", "method": {"name": "HSE06, without phonons or spin–orbit coupling, but for the values that name the coupling", "program": "dft", "known_error": "In our tests on 150 semiconductors to which it gave 1 to 4 eV, HSE06 missed the measured gap by 0.3 eV on average, and was up to about 1 eV too narrow in ionic ones."}, "notes": ["HSE06's band edges were sought on its k-mesh, at points where the ground state's bands lie at or near their edges, and where its own levels pointed to a narrower gap. So a place that symmetry doesn't fix is usually taken from those bands, and is only rough.", "The change that spin–orbit coupling makes to the gap is from HSE06 made self-consistent with it.", "Coordinates of k are in the reciprocal axes of the conventional cell.", "The remaining notes are on the crystal's structure and ground state.", "Nearly all the compounds of Fr from which the hull is built are copies of like elements' compounds, so a missing competing phase is likelier than usual."], "structure": {"cell": {"a": 7.674, "b": 12.782, "c": 6.119, "beta": 113.32}, "sites": [["Fr", "2a", 0, 0, 0], ["Fr", "2b", 0, 0.2859, 0.5], ["Ga", "2a", 0, 0.641, 0], ["Al", "2b", 0, 0.6453, 0.5], ["Se", "4c", 0.1845, 0.5396, 0.3472], ["Se", "4c", 0.1838, 0.7471, 0.8427]], "relaxed_in": "r²SCAN+rVV10", "starting_structure": "a guess, made by putting other elements into another crystal's structure, with its cell estimated from like compounds, by learned potentials and a fit to DFT's volumes"}, "values": {"band_gap_eV": 3.43, "gap_type": "indirect, but nearly direct", "valence_top_at": "near k = (0, 0.53, 0)", "conduction_bottom_at": "Γ", "least_direct_gap_eV": 3.46, "least_direct_gap_at": "Γ", "band_gap_with_spin_orbit_eV": 3.43, "least_direct_gap_with_spin_orbit_eV": 3.45}, "ground_state": {"method": "r²SCAN+rVV10", "program": "dft", "energy_above_hull_meV_per_atom": 2, "band_gap_eV": 2.93, "band_gap_with_spin_orbit_eV": 2.93, "magnetic_order": "none"}, "notes_on_the_results": {"notes": ["At their nearest, the two edges' k-points lie 0.26 Å⁻¹ apart."]}, "run_times": {"this_property": ["HSE06 single point with band energies, 2 runs (8 atoms): 14 s (20 k-points, bands at 1 k-point) and 32 s (36 k-points, bands at 8 k-points) on 16 vCPUs (Intel Xeon).", "HSE06+SOC single point with band energies (8 atoms, 20 k-points, bands at 1 k-point): 6.8 min on 32 vCPUs (Intel Xeon).", "Together these used 3.8 vCPU-hours."]}}